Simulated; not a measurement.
{"property": "ideal shear strength", "host": "BeTe", "host_structure": "zinc-blende", "load": "shear on (1 1 1) along [1 -1 0]", "series": ["Ideal strengths of zinc-blende BeTe", "The ideal strength of zinc-blende crystals in shear on (1 1 1) along [1 -1 0]"], "definition": "The crystal's (1 1 1) planes, whose normal is z, are sheared evenly towards [1 -1 0], which is x, with its atoms and the other five stresses relaxed. The ideal strength is the first peak of the true stress against the engineering strain, along a path that keeps the cell's periodicity and the symmetry that the load leaves. It is an upper bound for a crystal with no defects, and real ones usually fail far below it.", "method": "r²SCAN, PBEsol and RPBE each relaxed the crystal and followed its own path, in VASP 6.6.1 (a patched build), in a cell of 2 atoms with 5,832 k-points and Gaussian smearing of 0.1 eV. All values are from plane waves to 600 eV and the PAW datasets Be and Te (but Te_GW in HSE06). Stresses were corrected for the basis's Pulay stress. An optimiser of ours relaxed whatever the load's symmetry leaves free, until what was left should change the stress by about 1% or 0.02 GPa, though a point, even the peak, can be some 6% high where the crystal is about to give way. The highest point was then nudged, within that symmetry, and relaxed again more tightly. A fall of under 2% or 0.03 GPa isn't counted as a peak. The peak is the highest calculated point, so its strain can be off by half a step, and its stress can be about 2% low. HSE06 is a single point at r²SCAN's peak, on 125 k-points. Its stress is the slope of its energy along that path, with r²SCAN's change to the finer mesh added, so it only estimates its own peak. The runs had no spin, and at the highest stress a start from parallel moments found no lower state. r²SCAN's path was tested near its highest stress, and further back if it was unstable there. The test took the phonons by finite displacements (Phonopy), at the 16 wavevectors of a supercell of 32 atoms with 64 k-points, and long waves in every direction from the elastic constants under that stress. It misses instabilities at other wavevectors, and any that has healed by that strain. Wavevectors are in the conventional cell's reciprocal vectors. Gaps are those on the k-mesh. There is no spin–orbit coupling, zero-point motion or temperature.", "known_errors": "On the cases calculated so far, the main method missed its check against published measurements, most of them taken from abstracts or at second hand: a crystal's lowest limit in shear differed from the stress at an indenter's first pop-in by 38% (1.9 GPa) at the median of 22 crystals, and was the higher in 12, and the order was right in 83% of the pairs whose measurements differ by over 30%. In a sample of cases, a finer k-mesh with less smearing moved most peaks by under 1%, but several metals' by up to 7%. Where a curve pauses, the mesh can also decide whether that pause counts as the first peak, and so change the value severalfold. Single points in a second code, our DFT code, on the same structures gave most peak stresses within 2%, and all over 1 GPa within 6%. Where PBEsol's peak was estimated in the same way as HSE06's, as a test, it missed that functional's own by 1% at the median, but by over 10% in a few cases.", "peak_stress_GPa": {"r2SCAN": 7.88, "PBEsol": 7.03, "RPBE": 7.27, "HSE06": 8.12}, "agreement": "The methods span 1.09 GPa, or 14% of their mean size.", "strain_at_the_peak_percent": {"r2SCAN": 38.5, "PBEsol": 38.5, "RPBE": 36.8}, "how_the_path_ends": {"r2SCAN, PBEsol and RPBE": "The stress passes through a smooth peak."}, "earlier_instability": "In r²SCAN no tested phonon or long wave is clearly unstable at a strain of 35.0%, where the stress is 99% of its highest.", "peak_stress_over_modulus_under_this_load_r2SCAN": 0.218, "unstrained_crystal": {"space_group": "F-43m (216)", "conventional_cell_to_which_the_indices_refer": {"r2SCAN": {"a_ang": 5.663}, "PBEsol": {"a_ang": 5.612}, "RPBE": {"a_ang": 5.72}}, "modulus_under_this_load_from_the_elastic_constants_r2SCAN_GPa": 36, "the_same_from_a_parabola_through_the_path's_first_three_points_r2SCAN_GPa": 36, "structure_r2SCAN": {"cell_ang": [[-2.002, -1.156, 3.269], [2.002, -1.156, 3.269], [0.0, 2.312, 3.269]], "atoms_ang": ["Be 0.000 0.000 0.000", "Te 0.000 0.000 2.452"]}}, "path_r2SCAN": {"columns": ["strain_percent", "stress_GPa", "energy_meV_per_atom", "volume_change_percent", "strain_along_z_percent", "the_Be–Te_bond_that_stretches_most_ang", "gap_eV"], "rows": ["0.0 | 0.0 | 0.0 | 0.0 | 0.0 | 2.452 | 2.38", "1.4 | 0.5 | 0.5 | 0.0 | 0.0 | 2.452 | 2.28", "3.5 | 1.25 | 3.1 | 0.0 | 0.0 | 2.454 | 2.14", "7.0 | 2.46 | 12.4 | 0.0 | 0.2 | 2.459 | 1.9", "10.5 | 3.57 | 27.5 | 0.0 | 0.3 | 2.467 | 1.66", "14.0 | 4.56 | 48.0 | 0.0 | 0.5 | 2.478 | 1.41", "17.5 | 5.41 | 73.3 | -0.1 | 0.7 | 2.492 | 1.18", "21.0 | 6.11 | 102.8 | -0.2 | 0.9 | 2.508 | 0.96", "24.5 | 6.69 | 135.8 | -0.4 | 1.0 | 2.527 | 0.77", "28.0 | 7.16 | 171.6 | -0.7 | 1.0 | 2.549 | 0.58", "31.5 | 7.53 | 209.6 | -1.0 | 1.0 | 2.575 | 0.41", "35.0 | 7.8 | 248.9 | -1.2 | 1.1 | 2.607 | 0.26", "37.2 | 7.88 | 273.2 | -1.3 | 1.3 | 2.64 | 0.19", "38.5 | 7.88 | 288.8 | -1.3 | 1.5 | 2.669 | 0.16", "40.2 | 7.61 | 307.8 | -1.0 | 2.1 | 2.737 | 0.16"]}, "tests_of_stability_r2SCAN": {"columns": ["strain_percent", "lowest_phonon", "stiffness_of_the_softest_long_wave_GPa"], "rows": ["35.0 | 1.83 THz at q = (0, 0.5, 0.5) | 4.0"]}, "path_PBEsol_strain_percent_and_stress_GPa": "0.0 0.0; 1.4 0.48; 3.5 1.2; 7.0 2.34; 10.5 3.39; 14.0 4.32; 17.5 5.11; 21.0 5.74; 24.5 6.25; 28.0 6.62; 31.5 6.89; 35.0 7.02; 38.5 7.03; 42.0 6.84", "path_RPBE_strain_percent_and_stress_GPa": "0.0 0.0; 1.4 0.47; 3.5 1.17; 7.0 2.3; 10.5 3.35; 14.0 4.29; 17.5 5.1; 21.0 5.78; 24.5 6.32; 28.0 6.74; 31.5 7.05; 35.0 7.24; 36.8 7.27; 38.5 7.25; 40.2 6.99", "at_the_highest_stress_r2SCAN": {"space_group": "P1 (1)", "stresses_xx_yy_zz_yz_xz_xy_GPa_tension_positive": [0.0, -0.01, -0.01, 0.0, 7.88, 0.0], "bonds_in_the_cell_with_their_lengths_unstrained_and_here_ang": ["1 Be–Te: 2.45 to 2.67", "1 Be–Te: 2.45 to 2.56", "1 Be–Te: 2.45 to 2.44", "1 Be–Te: 2.45 to 2.39"], "structure": {"cell_ang": [[-0.747, -1.651, 3.317], [3.089, -1.651, 3.317], [1.434, 1.869, 3.317]], "atoms_ang": ["Be -0.059 0.004 0.034", "Te 1.003 -0.362 2.454"]}}, "gaps_there_on_HSE06's_mesh_eV": {"HSE06": 0.77, "r2SCAN": 0.49}, "run_times": ["r²SCAN relaxation of the crystal, in VASP (2 atoms): 111 s on 16 vCPUs (AMD EPYC).", "r²SCAN relaxations along the path, in VASP, 6 runs (2 atoms): 1,209 to 1,968 s each on 16 vCPUs (AMD EPYC, Intel Xeon).", "r²SCAN single point at the peak, and a trial of moments, in VASP (2 atoms): 1,011 s on 16 vCPUs (AMD EPYC).", "HSE06 single point at the peak, in VASP (2 atoms): 74 s on 32 vCPUs (AMD EPYC).", "r²SCAN single point at the peak, in VASP (2 atoms): 22 s on 16 vCPUs (Intel Xeon).", "r²SCAN phonons and stiffness of the unstrained crystal, in VASP (32 atoms): 1,080 s on 32 vCPUs (AMD EPYC).", "r²SCAN phonons and stiffness of the strained crystal, in VASP (32 atoms): 4,199 s on 32 vCPUs (Intel Xeon).", "PBEsol relaxation of the crystal, in VASP (2 atoms): 20 s on 16 vCPUs (Intel Xeon).", "PBEsol relaxations along the path, in VASP, 2 runs (2 atoms): 607 to 1,273 s each on 16 vCPUs (AMD EPYC, Intel Xeon).", "RPBE relaxation of the crystal, in VASP (2 atoms): 37 s on 16 vCPUs (AMD EPYC).", "RPBE relaxations along the path, in VASP, 3 runs (2 atoms): 708 to 1,259 s each on 16 vCPUs (AMD EPYC)."]}